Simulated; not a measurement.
{"property": "local vibrational modes of a defect", "host": "4H-SiC", "formula": "SiC", "defect": "O on a site of C paired with O on a site of C", "symbol": "O_C–O_C", "charge": "-1", "space_group_of_the_host": "P6_3mc", "series": ["Local modes of O on a site of C paired with another defect, in 4H-SiC", "Local modes of O_C–O_C in 4H-SiC, by charge", "Local modes of O_C–O_C(-1) across hosts"], "method": "Every value is calculated by DFT, and not measured, in the plane-wave PAW program VASP 6.6.1, and is in the meta-GGA r²SCAN unless it's under another method's name. The cell has 96 sites, on the lattice of r²SCAN in our DFT code, with one mean-value k-point, a cutoff of 500 eV and the PAW files C_GW_new, O_GW_new and Si. Its charge has a uniform background, and its forces no correction for that. Each run began with a rough one in PBEsol, from neutral atoms, whose mismatch in charge can set off a BRMIX warning there. The form and spin that it starts from were the lowest at this charge in HSE06, in a search of many sites, shapes and spins in our DFT code, on an earlier build, in which this charge is stable for some Fermi levels. That leaves out states whose carrier spreads into the host's bands. Such a search misses a lower form in about 4% of cases. r²SCAN relaxed that start, and moved each light atom (O#2 and O#1) by ±0.02 Å along three axes. The other force constants began as the perfect supercell's in r²SCAN, with guessed springs for new bonds. Those that a local mode needs were then calculated, by further moves along it, until at least 95% of it lay along calculated moves. That analysis is by our own code. To compare methods, the screened hybrid HSE06 and the GGAs PBEsol and RPBE were each set to relax the defect in that cell, and to move it there along the highest of those modes, up to three (only the highest of a degenerate set), allowing for a small change in their shape. All keep that one lattice. Each method's own would change its values. There is no dispersion term, spin–orbit coupling, temperature or zero-point expansion of the lattice.", "lab_check": "For modes of heavier atoms, r²SCAN passed a check against 45 measured lines in semiconductors, with none in an oxide. It found no mode for one. Its harmonic values of the rest were 2.0% off on average and 9% at worst, and its changes between defects in one host were 8% off, with the right sign in 269 of the 270 that were over 3%. HSE06 was about 2% off, and PBEsol and RPBE 3 to 4% too low. Over both H and heavier atoms, 45 isotope shifts were 4.6% off. Most of the measured lines were read in abstracts, reviews and tables, and no mode in a gap of the host's bands was among them.", "known_error": "In 95 defects in oxides, nitrides and other crystals with wide gaps, a cell of about twice this size changed local modes by 0.5% on average and 2.6% at most, but for one that relaxed otherwise. A 2×2×2 k-mesh changed those of about 120 defects by 0.2% on average and 3% at most. Harder PAW files at 950 eV changed 115 defects' modes by 0.5% on average and 7% at most. Moving every atom changed three defects' by at most 0.2%. A mode near a band's edge can count as local in one cell and not in another, and one can be missed if it's weakly localised, above all in a gap, or if it lies mostly on a displaced neighbour. Under 1,000 cm⁻¹ HSE06's values, which come from its forces, are now and then rough. ", "definitions": "A local mode here lies outside the perfect crystal's phonon bands (over 1% above their top, or in a gap and 2.5% clear of them), and has at least 30% of its kinetic energy on the light atoms and their neighbours. The defect's other atoms may have modes of their own, which are given apart, and only where they were calculated and lie over 2% above the bands. The point group is that of the atoms within about 3 Å of the defect, to 0.05 Å. Modes that it makes degenerate are given as one, at their mean, since the cell's shape and its k-points can split them, and can lower the point group too. Wavenumbers are harmonic unless they're called anharmonic, and are for each element's commonest isotope. Whether a mode shows in infrared absorption or Raman scattering isn't calculated. A light atom's force constants and own wavenumbers are with every other atom held, along its three principal axes, and aren't lines of a spectrum. Its quartiles are those of the wavenumbers among which its kinetic energy along that axis is shared once all atoms move. Inside the host's bands these are rough, since they rest mostly on the perfect crystal's force constants, and are no sharp lines. A small v is a vacancy.", "notes": ["In the search this charge was stable over less than 0.15 eV of Fermi levels in HSE06, so it may not occur in equilibrium."], "structure_in_r²SCAN": {"shape": "One O lies 0.54 Å from a 4-fold site of C, with 3 Si at 1.75 to 1.93 Å and 1 O at 2.27 Å. One O lies between the sites, with 3 Si at 1.67 to 1.98 Å. A 4-fold site of C is empty, 3.56 Å from the O and 1.56 Å from the O. Those two atoms are 2.27 Å apart. Of the host's other atoms, these have drawn together: Si–Si from 3.08 to 2.35 Å.", "point_group": "C1", "atoms_Å": {"O#1": "0.000 0.000 0.000", "O#2": "-2.141 0.413 0.632", "Si#3": "-2.562 -1.144 1.066", "Si#4": "1.190 -0.996 0.811", "Si#5": "-0.421 -0.098 -1.736", "Si#6": "-3.502 1.613 0.832", "Si#7": "-0.604 1.644 0.812", "C#8": "-2.022 2.698 0.193", "C#9": "-5.068 2.568 0.211"}, "largest_force_left_eV/Å": 0.008}, "electrons_in_r²SCAN": {"net_spin_μB": 1, "moments_in_the_atoms'_spheres_μB": {"Si#6": 0.08}, "least_gap_within_one_spin_at_the_k_point_eV": 1.02, "energies_of_other_net_spins_above_it_unrelaxed_eV": {"3 μB": 1.43}}, "top_of_the_host's_phonon_bands_in_r²SCAN": "956 cm⁻¹, from the force constants of a perfect cell of 160 sites. Those lack the long-range field of the longest longitudinal optical waves, which may lie higher, or in a gap. Without that field a gap among the optical bands can also close, and a mode in it then isn't listed.", "local_modes": [{"r²SCAN_wavenumber_cm⁻¹": 683, "degeneracy": 1, "lies": "in the gap between the host's phonon bands, from 627 to 740 cm⁻¹", "shares_of_its_kinetic_energy": {"C#8": 0.25, "O#1": 0.18, "C#9": 0.11, "Si#4": 0.04, "O#2": 0.04, "Si#6": 0.04, "Si#7": 0.02}, "moves_for_a_longest_of_1": {"O#1": "-0.64 0.27 -0.23", "O#2": "0.17 -0.30 -0.04", "Si#3": "0.02 0.17 -0.04", "Si#4": "0.20 -0.16 0.10", "Si#6": "0.24 0.05 0.00", "Si#7": "0.16 -0.03 0.09", "C#8": "-0.92 -0.24 0.31", "C#9": "-0.59 0.30 -0.10"}, "changes_of_bonds_with_those_moves": {"O#2–Si#3": -0.41, "O#2–Si#6": 0.18, "O#2–Si#7": 0.18, "O#1–Si#4": 0.97, "O#1–Si#5": -0.38, "O#1–Si#7": -0.37}, "isotopes_in_r²SCAN": [{"change": "¹⁸O in place of ¹⁶O at O#2 and O#1", "wavenumber_cm⁻¹": 670, "shift_cm⁻¹": -13.5}, {"change": "¹³C in place of ¹²C at C#8", "wavenumber_cm⁻¹": 673, "shift_cm⁻¹": -10.4}], "by_method_cm⁻¹": {"r²SCAN": 683, "HSE06": 688, "PBEsol": 678, "RPBE": 679}, "methods'_range_as_%_of_their_mean": 1.5}], "modes_above_the_bands_on_the_defect's_other_atoms": [{"r²SCAN_wavenumber_cm⁻¹": 995, "atom_with_the_largest_share": "C (64%), 2.3 Å from the nearest light atom, with Si at 1.83 Å, Si at 1.87 Å, Si at 1.87 Å and Si at 1.94 Å"}], "light_atoms_in_r²SCAN": [{"atom": "O#2", "neighbours_Å": {"Si#3": 1.671, "Si#6": 1.825, "Si#7": 1.978}, "principal_axes": [{"axis": "0.19 0.96 -0.21", "force_constant_eV/Å²": 33.1, "own_wavenumber_cm⁻¹": 750, "quartiles_cm⁻¹": [520, 790, 860]}, {"axis": "0.94 -0.24 -0.24", "force_constant_eV/Å²": 15.6, "own_wavenumber_cm⁻¹": 514, "quartiles_cm⁻¹": [290, 480, 620]}, {"axis": "-0.28 -0.16 -0.95", "force_constant_eV/Å²": 6.51, "own_wavenumber_cm⁻¹": 333, "quartiles_cm⁻¹": [240, 300, 340]}]}, {"atom": "O#1", "neighbours_Å": {"Si#4": 1.751, "Si#5": 1.789, "Si#7": 1.93}, "principal_axes": [{"axis": "-0.83 0.41 -0.38", "force_constant_eV/Å²": 24.3, "own_wavenumber_cm⁻¹": 643, "quartiles_cm⁻¹": [520, 680, 720]}, {"axis": "-0.28 0.28 0.92", "force_constant_eV/Å²": 15.2, "own_wavenumber_cm⁻¹": 508, "quartiles_cm⁻¹": [400, 480, 600]}, {"axis": "0.48 0.87 -0.12", "force_constant_eV/Å²": 8.81, "own_wavenumber_cm⁻¹": 387, "quartiles_cm⁻¹": [290, 360, 420]}]}], "bonds_by_method_Å": {"O#2–Si#3": {"r²SCAN": 1.671, "HSE06": 1.669, "PBEsol": 1.686, "RPBE": 1.687}, "mean from O#1 to Si#4 and Si#5": {"r²SCAN": 1.77, "HSE06": 1.769, "PBEsol": 1.783, "RPBE": 1.783}}, "host_crystal": {"primitive_cell_Å": ["3.0779 0.0000 0.0000", "-1.5390 2.6655 0.0000", "0.0000 0.0000 10.0772"], "supercell_matrices": {"96 sites": [[4, 2, 0], [-2, 2, 0], [1, 2, 1]]}}, "run_times": ["r²SCAN relaxation, force constants and local modes, in VASP, in the small cell (96 atoms): 4,519 s on 16 vCPUs (AMD EPYC).", "HSE06 relaxation and displacements, in VASP, in the small cell (96 atoms): 1,150 s on 32 vCPUs (AMD EPYC).", "PBEsol relaxation and displacements, in VASP, in the small cell (96 atoms): 740 s on 16 vCPUs (AMD EPYC).", "RPBE relaxation and displacements, in VASP, in the small cell (96 atoms): 849 s on 16 vCPUs (AMD EPYC).", "r²SCAN single point at another spin, in VASP, in the small cell (96 atoms): 137 s on 16 vCPUs (AMD EPYC)."]}